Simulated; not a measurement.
{"reaction": "HfH3I + BH3 → HfH4 + BH2I", "what": "Exchange of ligands in the gas: I on Hf changes places with H on the B of BH3.", "about": "One reaction of two uncharged molecules in the gas. The first is a precursor for atomic layer or chemical vapour deposition, a fragment of one or the product of its earlier exchanges, and the other a co-reactant, etchant, by-product or radical that it may meet. Such reactions run where doses overlap, and are only analogues of those on a surface. The reaction was listed by rule, so the same pair may react faster in another way, and its molecules may never have been made. Each is taken as a monomer, though some, such as BH3 and many of Al's, dimerise. Formulas show which atoms are joined, and no multiple bonds.", "method": {"program": "PySCF 2.15.1, in Gaussian basis sets with density fitting. Elements beyond Kr have scalar-relativistic core potentials, and lighter ones no relativity.", "search": "The learned potential OrbMol-v2 searched each molecule's shapes, conformers and spins. It sought the path from random guesses with the bonds half made, and by drawing the free molecules together, and followed each saddle down on both sides. Isomers of one complex are taken to interconvert freely.", "structures": "The lowest few forms of each molecule and the lowest path's saddles were relaxed in ωB97X-D3(BJ), in def2-TZVP with def2-SVP on C and H. So were that path's intermediates, and the reactants' complex and the deepest one where the potential binds them by over 34 kJ/mol, in one whole spin. That functional also gave the harmonic vibrations (by finite differences), the dipoles, the Mayer bond orders and the Hirshfeld charges, whose free atoms are spherical, spin-restricted Hartree–Fock ones.", "energies": "Single points on those structures in def2-TZVPD, with no counterpoise correction. ωB97M-V is the main method, and each molecule has the spin that is lowest in it. Open shells are unrestricted, and so is a singlet saddle, pair's complex or molecule with a partly filled d shell, where ωB97X-D3(BJ) finds that lower. Those states were tested for stability only in that functional, from which the others start. The d⁰ molecules of Cr, Ru and Os were tested too, unless a doubt says otherwise, but are taken as open shells only where all four functionals prefer that by 8 kJ/mol or more, since exact exchange favours it. Other singlet molecules are restricted and untested. r²SCAN has no exact exchange, and usually puts barriers too low. Spin–orbit coupling is left out, but for the levels of free O, OH and halogen atoms, which are from separate first-order PBE0 runs in our DFT code.", "CCSD(T)": "On restricted Hartree–Fock orbitals with a frozen core, in def2-TZVPP, plus MP2's change on going to def2-QZVPP. It isn't extrapolated to a complete basis. Transition metals' outer s and p shells, and the d shells of Ga to Br and In to I, are correlated in these valence bases with no counterpoise correction, which overbinds their saddles and complexes (by up to 26 kJ/mol, or 39%, in a few tests in MP2).", "thermal_terms": "Ideal gases at 1 bar, of rigid rotors with unscaled harmonic vibrations, each in one conformer. The entropy of modes under about 100 cm⁻¹ is damped by Grimme's formula. All the methods share these terms.", "rates": "Transition-state theory from the free reactants over each saddle, with Eckart's tunnelling. That is in series with their meeting, as hard spheres 5 Å across, and with the products' parting, by detailed balance with such a meeting (or for a single product, with its falling apart at kT/h). They're forward rates, in the limit of high pressure, with any complex in a steady state. An error of 10 kJ/mol changes one eightfold at 300 °C. The shared entropies' error can be tenfold too, and isn't in the spread."}, "known_errors": ["Against measurements on small molecules, ωB97M-V missed three of our five marks. Its reaction enthalpies are off by 7 kJ/mol on average (8%) in 27 cases with no transition metal, which passed, and by 20 (24%) in 14 with one, which missed. Its 16 rates of abstraction are off threefold on average, which passed. Its 12 other rates are off twentyfold, and their changes between like cases by 106%, which missed. The worst are its only two of transition metals: Ti(NMe2)4 with NH3 is ten million times too slow, for no known reason, and Fe(CO)4 with H2, which changes spin, 20,000 times too fast. Its 20 activation energies are off by 7 kJ/mol (42%), which missed. In that order CCSD(T), which lacks that Ti case, is off by 6%, 16%, elevenfold, eightfold and 21%. Four more cases have no calculated rate. Nearly all the rates are of silanes and germanes, and none is of Mo, W, Ru, Rh or Ir, nor of an exchange between centres, a silylation, an addition to an oxo or a transfer of O.", "In 47 random cases with a rate, most of them small, a separate search from other random starts gave one over ten times higher in 1 (2%), by 300,000 times, and over ten times lower in 2.", "DFT refines only the potential's lowest saddle for a stage, unless that fails. "], "molecules": {"HfH3I": {"spin": "singlet", "reacting_bonds": ["Hf–I 2.66 Å, order 1.17"], "charges_e": ["Hf +0.66"], "dipole_D": 0.13, "symmetry_number": 3}, "BH3": {"spin": "singlet", "reacting_bonds": ["B–H 1.20 Å, order 0.98"], "charges_e": ["B +0.18"], "dipole_D": 0.0, "symmetry_number": 6}, "HfH4": {"spin": "singlet", "reacting_bonds": ["Hf–H 1.85 Å, order 0.96"], "charges_e": ["Hf +0.76"], "dipole_D": 0.01, "symmetry_number": 12}, "BH2I": {"spin": "singlet", "reacting_bonds": ["B–I 2.10 Å, order 1.36"], "charges_e": ["B +0.12"], "dipole_D": 0.52, "symmetry_number": 2}}, "reaction_enthalpy_at_298_K_kJ_mol": {"ωB97M-V": 128.0, "PW6B95-D3(BJ)": 129.4, "PBE0-D3(BJ)": 126.0, "r²SCAN-D4": 128.9, "CCSD(T)": 134.0, "range": "8.0 kJ/mol, 6% of their mean size", "signs": "agree"}, "of_which_zero_point_kJ_mol": -3.8, "reaction_entropy_at_298_K_J_mol_K": -1.4, "ωB97M-V_reaction_free_energy_at_1_bar_kJ_mol": {"100 °C": 128.5, "200 °C": 128.7, "300 °C": 128.9, "400 °C": 129.1}, "paths": [{"whole_spin": "singlet", "tries": 64, "path": "The lowest found. A lower one may exist.", "stages": [{"no_barrier": "On the potential the free reactants can fall together into the products' complex with no barrier. ωB97X-D3(BJ) single points at 24 places on that approach, from +1 to -113 kJ/mol over those molecules in their lowest spins, show none over 4 kJ/mol, though one between two of them wouldn't show, and that functional and basis tend to bind more than ωB97M-V does."}], "lowest_complexes_found": [{"what": "the reactants' complex", "enthalpy_over_the_free_reactants_at_298_K_kJ_mol": {"ωB97M-V": -237.5, "PW6B95-D3(BJ)": -253.7, "PBE0-D3(BJ)": -260.0, "r²SCAN-D4": -257.5, "range": "22.5 kJ/mol, 9% of their mean size", "signs": "agree"}, "entropy_at_298_K_J_mol_K": -143.6, "parting": ["Hf–I 2.66 Å, order 1.19", "B–H 1.26 Å, order 0.64"], "forming": ["Hf–H 2.08 Å, order 0.33", "B–I 4.30 Å, order 0.00"], "other_bonds_between_the_two": ["Hf–B 2.27 Å, order 0.53", "Hf–H 2.10 Å, order 0.30", "H–B 1.26 Å, order 0.67"], "charge_on_the_first_reactants_atoms_e": 0.13}]}], "rates": {"no_saddle": "The methods enter only by the reaction's free energy, so their agreement says nothing of the rate's error.", "°C": [100, 200, 300, 400], "log10_rate_constant_cm3_per_molecule_and_s": {"ωB97M-V": [-27.6, -23.8, -21.3, -19.5], "PW6B95-D3(BJ)": [-27.8, -23.9, -21.4, -19.6], "PBE0-D3(BJ)": [-27.3, -23.5, -21.1, -19.3], "r²SCAN-D4": [-27.7, -23.9, -21.3, -19.6], "CCSD(T)": [-28.4, -24.4, -21.8, -20.0], "range": [1.1, 0.9, 0.7, 0.7]}, "ωB97M-V_log10_chance_per_collision": [-18.4, -14.6, -12.1, -10.4], "ωB97M-V_limited_at_300_°C_by": "the products' parting, so this is only a ceiling, and the need to line up can make the real rate far lower"}, "doubts": ["Some of these results are doubtful; see the notes after them."], "notes_on_the_results": {"doubts": ["At 100 °C and 1 bar a complex's free energy in ωB97M-V is 184 kJ/mol under both the free reactants' and the products'. So once collisions have cooled it the pair can be held there, and the products may come far more slowly than this rate, which counts only free reactants."]}, "run_times": ["search over shapes, conformers and spins, with the learned potential OrbMol-v2, 4 runs (4 to 5 atoms): 11 to 16 s each on 4 vCPUs (AMD EPYC, Intel Xeon).", "ωB97X-D3(BJ) relaxations and vibrations, and single points in four functionals, in PySCF, 4 runs (4 to 5 atoms): 14 to 127 s each on 4 vCPUs (AMD EPYC, Intel Xeon).", "search for a reaction's path, with the learned potential OrbMol-v2 (9 atoms): 146 s on 16 vCPUs (AMD EPYC).", "ωB97X-D3(BJ) single points along a path, in PySCF (9 atoms): 75 s on 8 vCPUs (AMD EPYC).", "ωB97X-D3(BJ) relaxation of a complex, its vibrations, and single points in four functionals, in PySCF (9 atoms): 138 s on 8 vCPUs (AMD EPYC).", "CCSD(T) in a triple-zeta basis, and MP2 in that and a quadruple-zeta one, in PySCF, 4 runs (4 to 5 atoms): 5 to 174 s each on 4 vCPUs (AMD EPYC, Intel Xeon)."]}